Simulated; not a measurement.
{"material": "R-3m Ge₄As₂Te₇(0001) on P-3m1 GeSb₄Te₇(0001)", "family": "junctions of semiconductors and insulators", "design": {"substrate": "GeSb4Te7", "film": "Ge4As2Te7", "fit": 1}, "method": "Our DFT code. r²SCAN+rVV10 with PAW at 480 eV and a dipole correction, on two stoichiometric slabs that meet at one interface, in vacuum. A metal's slab is about 12 Å thick, and another's about 18 to 22 Å, or less in the densest crystals. The learned potential PET-MAD, with D3, thins the strained film, relaxes each slab's far face, and searches the placings of a few stored endings. It moves a magnetic metal, and some other magnets, only as a whole, and those thin as a usual metal does. For up to three pairs of endings, DFT then relaxes up to 6 Å on each side of the interface, with the rest of the film rigid, and the same atoms of each slab alone. The values are those of the pair with the highest work of separation less the cost of its two cuts, which is the potential's less what the bare slabs gain in DFT. Band edges are the unstrained bulk crystals' in HSE06, plus spin–orbit shifts from r²SCAN in VASP where an element is as heavy as Cu (in a magnet, only with Se, Br, Te or I). They are lined up by the atoms' potentials in each slab's middle, and followed to the interface along any field there. Where a metal's carriers enter r²SCAN's own bands, they are read just behind the relaxed atoms. The crystals were relaxed once beforehand in VASP's r²SCAN+rVV10, and PET-MAD ranked their faces.", "check_against_measurements": {"summary": "The valence offsets were compared with published measurements on 103 pairs, whatever face was measured, and the conduction offsets on 40, many of them derived from measured gaps. They were 0.91 and 0.93 eV off (root mean square). Half of the valence offsets were within 0.38 eV, but 19 missed by over 1 eV, and the worst by 3.9 eV. Sorted afterwards, those with a face that is said to be made neutral by a partly filled plane, or with a warning of a field, did no better than predicting no change, and those with a gap of over 6 eV were about 1.2 eV off. The work and the dipole are unchecked. About a fifth of the library was added after this comparison: most of its magnets, ordered alloys and semimetals, every crystal of over 24 atoms, and those with Pr, Nd or a noble gas.", "properties": {"valence offset": {"bar": "missed, with a mean error in a change of 0.92 eV, against a bar of 0.35 and 1.76 for predicting no change", "least_change_taken_as_resolved": "0.95 eV"}, "conduction offset": {"bar": "missed, with a mean error in a change of 0.70 eV, against a bar of 0.35 and 1.42 for predicting no change", "least_change_taken_as_resolved": "0.95 eV"}}}, "known_limit": "Our DFT code often warns that a k-mesh, which is shifted off Γ, lacks the crystal's symmetry. For 107 bulk crystals with that warning, the HSE06 gaps were within 0.1 eV of VASP's. Its effect on the slabs is untested.", "no_result": "The band edges of bulk GeSb₄Te₇ couldn't be calculated, so no DFT was run on the interface. The electrons did not reach self-consistency.", "run_times": ["structure search with the learned potential PET-MAD and D3 (25 atoms): 97 s on 16 vCPUs (AMD EPYC).", "r²SCAN+rVV10 potentials and edges of a bulk crystal in our DFT code, 2 runs (12 to 13 atoms): 8 to 17 s each on 16 vCPUs (AMD EPYC).", "HSE06 band edges of a bulk crystal in our DFT code, 2 runs (12 to 13 atoms): 36 to 43 s each on 16 vCPUs (AMD EPYC)."]}